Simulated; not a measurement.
{"material": "P6₃/mmc Ti₂AlN(0001) on R-3 La₄Ti₃O₁₂(01-12)", "family": "metals on semiconductors and insulators", "design": {"substrate": "La4Ti3O12", "film": "Ti2AlN", "fit": 1}, "method": "One abrupt interface between two stoichiometric slabs in vacuum, at 0 K, with the film strained to the substrate. Indices are on the axes of each space group's standard setting. Each crystal was relaxed beforehand in r²SCAN+rVV10 in VASP. The learned potential PET-MAD ranked its faces and endings, and with D3 chose the arrangement, and but for magnetic metals and some other magnets set the film's thinning and inner displacements and each slab's far face, which DFT holds as they are. r²SCAN+rVV10 in our DFT code (PAW, 480 eV, dipole correction) relaxed up to 6 Å on each side of the interface, and the same atoms of each slab alone, for up to three pairs of endings. The values are those of the pair with the highest work of separation less the cost of its two cuts, which is the potential's less what the bare slabs gain in DFT. Band edges are those of the unstrained bulk crystals in HSE06, plus any spin–orbit shift from r²SCAN in VASP, lined up by the atoms' potentials in each slab's middle, and followed to the interface along any field there.", "check_against_measurements": {"summary": "The barriers were compared with published measurements on 249 pairs, whatever face was measured and with a pair's two barriers related by its measured gap, and were 0.45 eV off for electrons and 0.53 for holes (root mean square), with the largest misses on wide gaps. Their differences between two substrates under one metal beat predicting none, though for electrons only narrowly without the gaps of over 5 eV, but those between two metals on one substrate didn't: they were 0.44 eV off against 0.38, though 70% of those measured at 0.2 eV or more had the right sign. The works were compared with those of 62 pairs, mostly from liquid drops on ceramics or glass and then raised by 28% (the median by which the solid metals' calculated surface energies exceed their liquids' measured surface tensions), and were 0.76 J/m² too high on average, most of all on nitrides, SiC and diamond, and their differences were worse than predicting none (1.04 against 0.54 J/m²). The dipole is unchecked. Where two metals' barriers were calculated to differ by 0.65 eV or more, the measured difference was typically a third of that, so a ranking of metals is the calculation's, and may not hold in real contacts. The 25 electron barriers that were calculated at 0.6 eV or less, with 1.5 eV or more for holes, were 0.5 eV too low on average. About a fifth of the library was added after this comparison: most of its magnets, ordered alloys and semimetals, every crystal of over 24 atoms, and those with Pr, Nd or a noble gas. Eleven electron barriers with those metals, seven of them Cr's, were then 0.77 eV off, or 0.43 without Cr on BN, which was 2.2 eV too low. Three more were stopped unfinished.", "properties": {"electron barrier": {"bar": "missed, with an error in a change of substrate of 0.63 eV, against a bar of 0.40 and 1.31 for predicting no change", "least_change_taken_as_resolved": "0.65 eV"}, "hole barrier": {"bar": "missed, with an error in a change of substrate of 0.80 eV, against a bar of 0.40 and 1.71 for predicting no change", "least_change_taken_as_resolved": "0.8 eV"}}, "failed": {"a barrier's change between two metals on one substrate": "an error of 0.44 eV, against a bar of 0.40 and 0.38 for predicting no change", "work of separation": "an error in a change of 1.04 J/m², against a bar of 0.45 and 0.54 for predicting no change"}}, "known_limit": "Against measurements of liquid metals on crystals with a gap, this method's works of separation did worse than predicting no change. They are those of ideal, clean faces, and can be many times the measured ones, above all on diamond, SiC and nitrides. Our DFT code often warns that a k-mesh, which is shifted off Γ, lacks the crystal's symmetry. For 107 bulk crystals with that warning, the HSE06 gaps were within 0.1 eV of VASP's. Its effect on the slabs is untested.", "warnings": ["Nothing tests how far the two crystals would react in time, or whether this interface could be grown. Other faces, endings or oxygen contents can give very different values."], "caution": "Some of these results are doubtful; see the notes after them.", "substrate": {"formula": "La4Ti3O12", "space_group": "R-3", "lattice_lengths_A": [5.55, 5.55, 26.082], "face": "(01-12)", "cells_in_the_ending": 1, "outer_planes_before_relaxing": "LaO, LaO at 0.6 Å, O₂ at 0.9 Å, TiO at 1.3 Å", "on_the_relaxed_bare_face": "each element's outermost atom lies at a depth of 0.0 Å for O, 0.2 Å for La and 1.1 Å for Ti", "hse06_gap_eV": 4.5, "r2scan_rvv10_gap_without_spin_orbit_coupling_eV": 3.38, "spin_orbit_coupling_included": true, "bare_ionisation_energy_eV": 5.39, "bare_electron_affinity_eV": 0.9}, "film": {"formula": "Ti2AlN", "space_group": "P6_3/mmc", "lattice_lengths_A": [2.975, 2.975, 13.605], "face": "(0001)", "cells_in_the_ending": 1, "outer_planes_before_relaxing": "Ti, N at 1.2 Å, Ti at 2.3 Å", "on_the_relaxed_bare_face": "each element's outermost atom lies at a depth of 0.0 Å for Ti, 1.1 Å for N and 4.5 Å for Al", "note": "The lattice lengths are the unstrained crystal's, and the bare levels the strained film's.", "bare_work_function_eV": 4.9}, "fit": "13 cells of Ti₂AlN(0001) on 2 of La₄Ti₃O₁₂(01-12), with [7-5-20] along [20-2-1], in 102.8 Å² and 256 atoms; the film is strained by +3.5% and −0.3% in the plane and −0.8% along its normal", "values": {"electron_barrier_eV": 0.47, "hole_barrier_eV": 4.03, "work_of_separation_J_per_m2": 1.74, "shortest_distance_across_A": 1.96, "interface_dipole_eV": 3.53}, "standard_errors": {"electron_barrier_eV": 0.2, "hole_barrier_eV": 0.2, "interface_dipole_eV": 0.2}, "definitions": {"electron_barrier_eV": "The substrate's conduction edge less the Fermi level.", "hole_barrier_eV": "The Fermi level less the substrate's valence edge.", "work_of_separation_J_per_m2": "The energy to part the interface into two relaxed slabs, with the film still strained.", "shortest_distance_across_A": "The shortest distance between an atom of the substrate and one of the film.", "interface_dipole_eV": "How far joining raises the film's levels against the substrate's, from where a common vacuum level puts them.", "standard_errors": "Rough allowances for tied endings, a field in a slab, charge in r²SCAN's bands or a semimetal's gap on the k-mesh. They aren't statistical, and leave out the method's own error."}, "search": ["the learned potential PET-MAD, with D3's dispersion, relaxed 64 placings of 2 pairs of endings, and has a work of separation of 2.30 J/m² for this one", "La₄Ti₃O₁₂ ends, before relaxing and in one cell of its face, in LaO, LaO at 0.6 Å, O₂ at 0.9 Å, TiO at 1.3 Å", "Ti₂AlN ends, before relaxing and in one cell of its face, in Ti, N at 1.2 Å, Ti at 2.3 Å"], "other_endings": ["in the same DFT with Ti₂AlN ending in Al, Ti at 2.2 Å, which ranks 0.68 J/m² behind: electron barrier 0.80 eV, hole barrier 3.70 eV, dipole +2.37 eV and work of separation 1.04 J/m², with a bare work function of 4.07 eV for Ti₂AlN and Al–O nearest across (its joined cell's furthest atom, of O, moved 0.76 Å)"], "bonding": "shortest distance across 1.96 Å (Ti–O, the film's atom first); contacts within 1.17 times their covalent radii and 0.7 Å of both atoms' shortest: Ti–O 16.5 per nm² at 1.96–2.49 Å, Ti–La 1.9 per nm² at 2.63–2.86 Å", "structure": {"cell_A": [[5.55, 9.266, 0.0], [-5.55, 9.266, 0.0], [0.0, 0.0, 43.2]], "symbols": "La O O La O O Ti O O Ti O O Ti O O La O O La La O O La O O Ti O O Ti O O Ti O O La O O La La O O La O O Ti O O Ti O O Ti O O La O O La La O O La O O Ti O O Ti O O Ti O O La O O La La O O La O O Ti O O Ti O O Ti O O La O O La La O O La O O Ti O O Ti O O Ti O O La O O La La O O La O O Ti O O Ti O O Ti O O La O O La La O O La O O Ti O O Ti O O Ti O O La O O La Al Ti N Ti Al Ti N Ti Al Ti N Ti Al Ti N Ti Al Ti N Ti Al Ti N Ti Al Ti N Ti Al Ti N Ti Al Ti N Ti Al Ti N Ti Al Ti N Ti Al Ti N Ti Al Ti N Ti Al Ti N Ti Al Ti N Ti Al Ti N Ti Al Ti N Ti Al Ti N Ti Al Ti N Ti Al Ti N Ti Al Ti N Ti Al Ti N Ti Al Ti N Ti Al Ti N Ti Al Ti N Ti Al Ti N Ti", "substrate_atoms": 152, "positions_from_the_learned_potential_A": [[-0.22, 14.12, 6.78], [2.96, 5.26, 6.61], [-4.19, 9.63, 7.02], [2.85, 7.78, 7.21], [-0.25, 16.37, 7.17], [-1.47, 9.77, 7.45], [0.1, 10.66, 7.67], [1.33, 3.07, 7.52], [-1.3, 12.42, 8.05], [-2.91, 13.52, 8.22], [1.12, 5.41, 8.68], [-1.52, 14.9, 9.04], [0.01, 7.05, 9.04], [1.63, 7.98, 9.2], [0.39, 1.33, 9.48], [-2.73, 10.33, 9.5], [4.3, 8.24, 9.73], [-3.09, 12.95, 10.13], [-0.03, 3.7, 10.24], [2.78, 6.51, 10.91], [0.31, 6.5, 11.01], [-1.53, 11.25, 11.4], [0.0, 9.22, 11.62], [2.41, 8.93, 11.69], [1.17, 2.22, 11.96], [-2.77, 12.42, 12.15], [-1.23, 13.82, 12.19], [1.55, 4.75, 12.71], [0.0, 5.94, 12.83], [4.0, 7.14, 12.95], [1.23, 7.33, 13.47], [2.77, 8.73, 13.51], [-1.17, 9.67, 13.7], [-2.41, 12.22, 13.97], [0.0, 2.66, 14.04], [-4.01, 9.89, 14.29], [-0.32, 14.75, 14.7], [2.77, 5.37, 14.75], [-0.0, 17.44, 15.42], [3.1, 8.06, 15.46], [1.24, 3.66, 15.87], [-2.77, 10.89, 16.13], [-0.37, 10.59, 16.2], [-1.6, 13.14, 16.47], [-0.0, 14.08, 16.66], [1.55, 6.22, 16.7], [-1.23, 15.68, 17.22], [2.77, 7.6, 17.34], [1.23, 8.8, 17.46], [4.0, 8.99, 17.98], [0.0, 1.13, 18.02], [-3.95, 11.33, 18.21], [0.37, 4.64, 18.51], [-2.73, 13.6, 18.56], [-1.24, 11.58, 18.85], [2.52, 7.02, 19.25], [0.01, 7.06, 19.21], [-2.76, 9.91, 19.85], [0.28, 0.6, 20.0], [-1.47, 14.55, 20.64], [-0.07, 3.25, 20.52], [-3.34, 12.04, 20.91], [1.3, 5.3, 21.0], [2.71, 6.45, 21.18], [4.3, 7.94, 21.43], [1.32, 7.91, 21.56], [-5.42, 9.41, 21.83], [-1.5, 10.52, 21.99], [-4.3, 10.34, 23.06], [-2.78, 11.87, 22.73], [-1.49, 13.1, 23.17], [2.77, 6.46, 23.23], [-0.21, 15.12, 22.83], [1.62, 3.51, 24.09], [0.47, 16.97, 24.34], [2.89, 8.94, 23.06], [-0.22, 4.86, 6.78], [-2.58, 5.26, 6.61], [1.36, 9.63, 7.02], [-2.7, 7.78, 7.21], [-0.25, 7.11, 7.17], [4.08, 9.77, 7.45], [0.1, 1.4, 7.67], [1.33, 12.34, 7.52], [-1.3, 3.15, 8.05], [2.64, 13.52, 8.22], [1.12, 14.67, 8.68], [-1.52, 5.64, 9.04], [0.01, 16.32, 9.04], [-3.92, 7.98, 9.2], [0.39, 10.6, 9.48], [2.82, 10.33, 9.5], [-1.25, 8.24, 9.73], [2.46, 12.95, 10.13], [-0.03, 12.97, 10.24], [-2.77, 6.51, 10.91], [0.31, 15.77, 11.01], [4.02, 11.25, 11.4], [0.0, 18.49, 11.62], [-3.14, 8.93, 11.69], [1.17, 11.48, 11.96], [2.77, 12.42, 12.15], [-1.23, 4.56, 12.19], [1.55, 14.01, 12.71], [0.0, 15.21, 12.83], [-1.55, 7.14, 12.95], [-4.32, 7.33, 13.47], [-2.77, 8.73, 13.51], [4.38, 9.67, 13.7], [3.14, 12.22, 13.97], [0.0, 11.93, 14.04], [1.54, 9.89, 14.29], [-0.32, 5.48, 14.7], [-2.77, 5.37, 14.75], [-0.0, 8.17, 15.42], [-2.45, 8.06, 15.46], [1.24, 12.92, 15.87], [2.77, 10.89, 16.13], [-0.37, 1.32, 16.2], [-1.6, 3.88, 16.47], [-0.0, 4.82, 16.66], [1.55, 15.48, 16.7], [-1.23, 6.41, 17.22], [-2.77, 7.6, 17.34], [-4.32, 8.8, 17.46], [-1.55, 8.99, 17.98], [0.0, 10.39, 18.02], [1.6, 11.33, 18.21], [0.31, 13.88, 18.51], [2.75, 13.65, 18.51], [-1.27, 2.31, 18.71], [-3.05, 6.98, 19.18], [-0.01, 16.29, 19.26], [2.79, 10.04, 19.87], [0.26, 9.71, 19.92], [-1.4, 5.34, 20.58], [0.09, 12.5, 20.69], [2.52, 12.35, 20.72], [1.17, 14.69, 20.89], [-2.86, 6.4, 21.15], [-1.3, 7.88, 21.34], [-4.09, 8.01, 21.47], [0.05, 9.39, 21.78], [4.21, 10.73, 21.98], [1.39, 10.62, 22.2], [2.72, 12.11, 22.72], [-1.32, 3.86, 23.96], [-2.63, 6.1, 23.02], [-0.07, 6.14, 22.7], [1.27, 13.05, 23.37], [-0.14, 8.99, 24.1], [-2.62, 8.59, 23.23], [-0.41, 1.29, 36.59], [-4.26, 11.01, 34.37], [0.01, 2.93, 33.22], [-0.42, 1.26, 32.08], [-4.27, 10.99, 29.89], [-0.42, 1.3, 27.68], [0.02, 2.91, 26.49], [-4.17, 10.99, 25.2], [3.0, 8.42, 36.59], [4.7, 8.87, 34.37], [3.42, 10.06, 33.22], [2.99, 8.39, 32.08], [4.69, 8.86, 29.89], [2.97, 8.38, 27.69], [3.41, 10.05, 26.59], [4.78, 8.82, 25.54], [0.87, 6.28, 36.59], [2.57, 6.73, 34.37], [1.29, 7.92, 33.22], [0.86, 6.25, 32.08], [2.56, 6.72, 29.89], [0.87, 6.22, 27.66], [1.31, 7.9, 26.57], [2.57, 6.67, 25.26], [0.44, 16.97, 36.59], [-3.41, 8.16, 34.37], [-4.69, 9.35, 33.22], [0.43, 16.94, 32.08], [-3.42, 8.14, 29.89], [0.42, 16.95, 27.8], [-4.7, 9.39, 26.62], [-3.49, 8.13, 25.68], [-1.69, 14.83, 36.59], [0.01, 15.29, 34.37], [4.28, 7.21, 33.22], [-1.7, 14.81, 32.08], [-0.0, 15.27, 29.89], [-1.73, 14.77, 27.65], [4.23, 7.21, 26.61], [0.05, 15.39, 25.68], [1.72, 3.43, 36.59], [-2.13, 13.15, 34.37], [2.14, 5.07, 33.22], [1.71, 3.4, 32.08], [-2.14, 13.13, 29.89], [1.72, 3.4, 27.62], [2.14, 5.05, 26.45], [-2.09, 13.12, 25.21], [1.3, 14.12, 36.59], [-2.55, 5.31, 34.37], [-3.84, 6.49, 33.22], [1.29, 14.09, 32.08], [-2.56, 5.29, 29.89], [1.33, 14.05, 27.67], [-3.78, 6.46, 26.64], [-2.44, 5.36, 25.08], [-0.84, 11.98, 36.59], [0.86, 12.44, 34.37], [-0.42, 13.62, 33.22], [-0.85, 11.95, 32.08], [0.85, 12.42, 29.89], [-0.84, 11.98, 27.63], [-0.4, 13.62, 26.52], [0.92, 12.52, 25.26], [-2.97, 9.84, 36.59], [-1.27, 10.3, 34.37], [-2.55, 11.48, 33.22], [-2.98, 9.82, 32.08], [-1.28, 10.28, 29.89], [-2.98, 9.86, 27.71], [-2.56, 11.5, 26.51], [-1.25, 10.27, 25.46], [2.15, 11.27, 36.59], [3.85, 11.72, 34.37], [2.57, 12.91, 33.22], [2.14, 11.24, 32.08], [3.84, 11.71, 29.89], [2.13, 11.25, 27.66], [2.59, 12.92, 26.44], [3.85, 11.69, 25.39], [0.02, 9.13, 36.59], [1.71, 9.59, 34.37], [0.43, 10.77, 33.22], [0.01, 9.1, 32.08], [1.7, 9.57, 29.89], [0.01, 9.11, 27.72], [0.44, 10.79, 26.52], [1.65, 9.59, 25.47], [-2.12, 6.99, 36.59], [-0.42, 7.45, 34.37], [-1.7, 8.63, 33.22], [-2.13, 6.97, 32.08], [-0.43, 7.43, 29.89], [-2.11, 6.93, 27.71], [-1.7, 8.65, 26.63], [-0.4, 7.48, 25.52], [-1.26, 4.14, 36.59], [0.43, 4.6, 34.37], [-0.85, 5.78, 33.22], [-1.27, 4.11, 32.08], [0.42, 4.58, 29.89], [-1.29, 4.11, 27.63], [-0.85, 5.76, 26.54], [0.39, 4.5, 25.36]], "relaxed_positions_A": [[-0.22, 14.12, 6.78], [2.96, 5.26, 6.61], [-4.19, 9.63, 7.02], [2.85, 7.78, 7.21], [-0.25, 16.37, 7.17], [-1.47, 9.77, 7.45], [0.1, 10.66, 7.67], [1.33, 3.07, 7.52], [-1.3, 12.42, 8.05], [-2.91, 13.52, 8.22], [1.12, 5.41, 8.68], [-1.52, 14.9, 9.04], [0.01, 7.05, 9.04], [1.63, 7.98, 9.2], [0.39, 1.33, 9.48], [-2.73, 10.33, 9.5], [4.3, 8.24, 9.73], [-3.09, 12.95, 10.13], [-0.03, 3.7, 10.24], [2.78, 6.51, 10.91], [0.31, 6.5, 11.01], [-1.53, 11.25, 11.4], [0.0, 9.22, 11.62], [2.41, 8.93, 11.69], [1.17, 2.22, 11.96], [-2.77, 12.42, 12.15], [-1.23, 13.82, 12.19], [1.55, 4.75, 12.71], [0.0, 5.94, 12.83], [4.0, 7.14, 12.95], [1.23, 7.33, 13.47], [2.77, 8.73, 13.51], [-1.17, 9.67, 13.7], [-2.41, 12.22, 13.97], [0.0, 2.66, 14.04], [-4.01, 9.89, 14.29], [-0.32, 14.75, 14.7], [2.77, 5.37, 14.75], [0.0, 17.44, 15.42], [3.1, 8.06, 15.46], [1.24, 3.66, 15.87], [-2.77, 10.89, 16.13], [-0.37, 10.59, 16.2], [-1.6, 13.14, 16.47], [0.0, 14.08, 16.66], [1.55, 6.22, 16.7], [-1.23, 15.68, 17.22], [2.77, 7.6, 17.34], [1.23, 8.8, 17.46], [4.0, 8.99, 17.98], [0.0, 1.13, 18.02], [-3.95, 11.33, 18.21], [0.38, 4.63, 18.48], [-2.73, 13.61, 18.6], [-1.23, 11.57, 18.86], [2.52, 7.03, 19.24], [0.02, 7.06, 19.24], [-2.78, 9.85, 19.87], [0.26, 0.57, 19.99], [-1.48, 14.49, 20.59], [-0.07, 3.24, 20.5], [-3.36, 12.01, 20.92], [1.28, 5.29, 20.96], [2.72, 6.44, 21.22], [4.32, 7.91, 21.39], [1.31, 7.89, 21.56], [-5.43, 9.42, 21.86], [-1.49, 10.53, 21.94], [-4.27, 10.35, 23.06], [-2.79, 11.87, 22.73], [-1.49, 13.07, 23.17], [2.77, 6.44, 23.2], [-0.18, 15.12, 22.85], [1.66, 3.48, 24.13], [0.47, 16.96, 24.35], [2.91, 8.97, 23.0], [-0.22, 4.86, 6.78], [-2.58, 5.26, 6.61], [1.36, 9.63, 7.02], [-2.7, 7.78, 7.21], [-0.25, 7.11, 7.17], [4.08, 9.77, 7.45], [0.1, 1.4, 7.67], [1.33, 12.34, 7.52], [-1.3, 3.15, 8.05], [2.64, 13.52, 8.22], [1.12, 14.67, 8.68], [-1.52, 5.64, 9.04], [0.01, 16.32, 9.04], [-3.92, 7.98, 9.2], [0.39, 10.6, 9.48], [2.82, 10.33, 9.5], [-1.25, 8.24, 9.73], [2.46, 12.95, 10.13], [-0.03, 12.97, 10.24], [-2.77, 6.51, 10.91], [0.31, 15.77, 11.01], [4.02, 11.25, 11.4], [0.0, 18.49, 11.62], [-3.14, 8.93, 11.69], [1.17, 11.48, 11.96], [2.77, 12.42, 12.15], [-1.23, 4.56, 12.19], [1.55, 14.01, 12.71], [0.0, 15.21, 12.83], [-1.55, 7.14, 12.95], [-4.32, 7.33, 13.47], [-2.77, 8.73, 13.51], [4.38, 9.67, 13.7], [3.14, 12.22, 13.97], [0.0, 11.93, 14.04], [1.54, 9.89, 14.29], [-0.32, 5.48, 14.7], [-2.77, 5.37, 14.75], [0.0, 8.17, 15.42], [-2.45, 8.06, 15.46], [1.24, 12.92, 15.87], [2.77, 10.89, 16.13], [-0.37, 1.32, 16.2], [-1.6, 3.88, 16.47], [0.0, 4.82, 16.66], [1.55, 15.48, 16.7], [-1.23, 6.41, 17.22], [-2.77, 7.6, 17.34], [-4.32, 8.8, 17.46], [-1.55, 8.99, 17.98], [0.0, 10.39, 18.02], [1.6, 11.33, 18.21], [0.33, 13.88, 18.48], [2.74, 13.66, 18.53], [-1.29, 2.32, 18.69], [-3.06, 7.02, 19.17], [-0.03, 16.3, 19.29], [2.79, 10.0, 19.86], [0.28, 9.69, 19.91], [-1.43, 5.34, 20.51], [0.05, 12.48, 20.71], [2.5, 12.38, 20.72], [1.17, 14.7, 20.87], [-2.86, 6.42, 21.14], [-1.29, 7.9, 21.32], [-4.06, 8.03, 21.47], [0.06, 9.37, 21.8], [4.21, 10.8, 21.93], [1.41, 10.65, 22.16], [2.75, 12.14, 22.66], [-1.37, 3.85, 23.97], [-2.62, 6.09, 23.0], [-0.05, 6.08, 22.69], [1.3, 13.04, 23.41], [-0.15, 8.97, 24.04], [-2.6, 8.61, 23.24], [-0.4, 1.26, 36.65], [-4.25, 10.98, 34.43], [0.01, 2.9, 33.28], [-0.41, 1.23, 32.14], [-4.26, 10.96, 29.95], [-0.4, 1.27, 27.72], [0.04, 2.87, 26.51], [-4.19, 10.95, 25.23], [3.01, 8.39, 36.65], [4.71, 8.84, 34.43], [3.43, 10.03, 33.28], [3.0, 8.36, 32.14], [4.7, 8.83, 29.95], [2.99, 8.36, 27.74], [3.44, 10.04, 26.64], [4.77, 8.8, 25.56], [0.88, 6.25, 36.65], [2.58, 6.71, 34.43], [1.29, 7.89, 33.28], [0.87, 6.22, 32.14], [2.57, 6.69, 29.95], [0.9, 6.2, 27.7], [1.33, 7.87, 26.59], [2.59, 6.67, 25.29], [0.45, 16.94, 36.65], [-3.4, 8.13, 34.43], [-4.68, 9.32, 33.28], [0.44, 16.91, 32.14], [-3.41, 8.11, 29.95], [0.44, 16.94, 27.84], [-4.67, 9.35, 26.65], [-3.45, 8.12, 25.68], [-1.68, 14.8, 36.65], [0.01, 15.26, 34.43], [4.28, 7.18, 33.28], [-1.69, 14.78, 32.14], [0.0, 15.24, 29.95], [-1.73, 14.75, 27.7], [4.25, 7.18, 26.65], [0.06, 15.34, 25.7], [1.73, 3.4, 36.65], [-2.12, 13.12, 34.43], [2.15, 5.04, 33.28], [1.72, 3.37, 32.14], [-2.13, 13.1, 29.95], [1.74, 3.37, 27.66], [2.18, 5.02, 26.47], [-2.04, 13.09, 25.23], [1.3, 14.09, 36.65], [-2.55, 5.28, 34.43], [-3.83, 6.47, 33.28], [1.29, 14.06, 32.14], [-2.56, 5.26, 29.95], [1.35, 14.03, 27.71], [-3.78, 6.45, 26.67], [-2.49, 5.32, 25.1], [-0.83, 11.95, 36.65], [0.87, 12.41, 34.43], [-0.41, 13.59, 33.28], [-0.84, 11.93, 32.14], [0.86, 12.39, 29.95], [-0.82, 11.95, 27.68], [-0.39, 13.59, 26.58], [0.9, 12.52, 25.26], [-2.96, 9.81, 36.65], [-1.27, 10.27, 34.43], [-2.55, 11.45, 33.28], [-2.97, 9.79, 32.14], [-1.28, 10.25, 29.95], [-2.96, 9.83, 27.75], [-2.55, 11.48, 26.53], [-1.24, 10.26, 25.49], [2.16, 11.24, 36.65], [3.86, 11.69, 34.43], [2.58, 12.88, 33.28], [2.15, 11.21, 32.14], [3.85, 11.68, 29.95], [2.14, 11.24, 27.69], [2.59, 12.91, 26.45], [3.89, 11.66, 25.43], [0.02, 9.1, 36.65], [1.72, 9.56, 34.43], [0.44, 10.74, 33.28], [0.01, 9.07, 32.14], [1.71, 9.54, 29.95], [0.03, 9.09, 27.76], [0.45, 10.78, 26.54], [1.74, 9.57, 25.54], [-2.11, 6.96, 36.65], [-0.41, 7.42, 34.43], [-1.69, 8.6, 33.28], [-2.12, 6.94, 32.14], [-0.42, 7.4, 29.95], [-2.08, 6.91, 27.73], [-1.67, 8.63, 26.66], [-0.38, 7.44, 25.54], [-1.26, 4.11, 36.65], [0.44, 4.57, 34.43], [-0.84, 5.75, 33.28], [-1.27, 4.09, 32.14], [0.43, 4.55, 29.95], [-1.28, 4.1, 27.68], [-0.84, 5.73, 26.54], [0.43, 4.5, 25.41]], "largest_force_eV_per_A": 0.058}, "notes_on_the_results": {"warnings": ["The Fermi level has reached r²SCAN's own conduction band, whose carriers hold it back, so the barriers are less sure. The edges are read just behind the relaxed atoms.", "The joined cell has rearranged, moving an atom of O in La₄Ti₃O₁₂ by 1.5 Å, and another search could end elsewhere.", "The crystals have begun to react or mix, and the values include that. These atoms have lost at least half of their shortest bonds to their own crystal, and are bonded to the other: 1 O of La₄Ti₃O₁₂ (from Ti to Ti)."]}, "run_times": ["structure search with the learned potential PET-MAD and D3 (256 atoms): 730 s on 16 vCPUs (Intel Xeon).", "r²SCAN+rVV10 potentials and edges of a bulk crystal in our DFT code (19 atoms): 8 s on 16 vCPUs (AMD EPYC).", "HSE06 band edges of a bulk crystal in our DFT code (19 atoms): 15 s on 60 vCPUs (AMD EPYC).", "r²SCAN+rVV10 relaxation of a slab in our DFT code, 5 runs (104 to 256 atoms): 94 to 1,134 s each on 16 vCPUs (Intel Xeon).", "r²SCAN+rVV10 single point of a slab in our DFT code, 2 runs (256 atoms): 314 to 440 s each on 60 vCPUs (Intel Xeon).", "r²SCAN+rVV10 single point of a slab in our DFT code, 3 runs (104 to 152 atoms): 107 to 272 s each on 16 vCPUs (Intel Xeon)."]}